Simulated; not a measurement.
{"film": "amorphous In–Ga–Zn oxide (In:Ga:Zn = 10:1:1)", "defect": "one H in an oxygen vacancy", "series": "Single H atoms in oxygen vacancies in amorphous In–Ga–Zn oxide (In:Ga:Zn = 10:1:1), from site to site", "method": "Plane-wave PAW DFT in our DFT code, at the one k-point (¼, ¼, ¼) and at the film's own fixed lattice. r²SCAN found the structures, with the middle of a smooth cutoff at 330 eV in the searches and then at 540 eV. HSE06, DD-PBE0 and HISS are single points at those structures, at 510 eV. DD-PBE0 has 1/ε∞ = 0.25 of exact exchange, by the film's calculated ε∞, and HISS is a double range-separated hybrid. An even number of electrons was relaxed without spin, and then tested for a lower magnetic state in r²SCAN, but in the hybrids only at saddles with a narrow gap. \"HSE06, relaxed\" is no single point, but has each structure converged again in HSE06. At each charge DFT relaxed starting structures about the site, and for a full shell that stayed there a learned potential proposed more. The lowest form at the site was taken, which needn't be the lowest in the cell. Where hops were searched, it then settled, step by step, into any lower minimum that it reaches with its electrons kept, either over less than 0.2 eV or, if that minimum is no hop away, by a way no higher than its lowest hop. Values are for the settled form unless they say otherwise. Only forms with the H on metal were searched, and a hydroxyl beside trapped electrons may lie lower. Further electrons count as the defect's if a metal within 4.2 Å of the H has a good share of them, so their trap may be a new bond beside it. Some starts at −1 moved metals or an O by 1 to 3 Å to make room for one, and how fast such a form arises is unknown. The learned potential followed up only the first round of those starts, and only where that gave a new or lower form. A hop moves an O or H by over 1.5 Å to another site, or changes what an H is bonded to. It keeps any trapped electrons at every minimum and saddle on its way, and in r²SCAN has a barrier back of at least 0.15 eV. Its barrier is r²SCAN's highest saddle over the start, with no zero-point energy or correction for images. Where it has several, those within 0.1 eV of that one were tested too, and some lower ones, as where its prefactor is large. Its rate adds the waiting time over any of them that lengthens the wait by a quarter or more in some method. An untested one may still be the slowest. A rate is along that one way, and counts no time in any minimum but the start. A hop's end may fall further. A single hop may be undone, so these aren't the activation energies of diffusion. Climbing-image nudged elastic bands (NEBs) ran towards the likeliest neighbouring minima. A saddle was sought at each hump, and any that converged was relaxed down both sides, until saddles, or NEBs with no hump, joined the two ends, or a few rounds had run. The lowest hops found are given, with each sort of end in turn. Rates are from harmonic transition-state theory with quantum modes and no thermal expansion, times Skodje and Truhlar's tunnelling factor for a parabolic barrier. A prefactor is one saddle's rate divided by exp(−barrier/kT), so it includes the zero-point energy, which the barrier leaves out. Every method's rate has r²SCAN's prefactor, in which any other mode within 15 cm⁻¹ of zero counts as 15. The modes are the whole cell's, at the lower cutoff. Structures and charges are r²SCAN's. In, Ga and Zn count as bonded to O within 2.65, 2.35 and 2.5 Å, and to H within 2.45, 2.2 and 2.25. A bond to O is broken or made if it passes that by 0.15 Å on both sides. Coordinates are in Å from the O, the vacant site, the H or the middle of two H.", "film's_making": "The film is modelled by 7 cubic, periodic and stoichiometric cells of 177 atoms, with no surface and no hydrogen of their own. A learned potential cooled each from a melt, at 30 K/ps from 1,900 to 700 K, at no pressure. Most compositions were cooled more slowly, but those like this one then tend to crystallise. 1 more of this film's cells was dropped for beginning to crystallise. r²SCAN relaxed the cells to zero pressure, though a cube keeps a shear stress of about 1 GPa, and aged them: it put a vacancy (neutral, and +2) or a proton at each O, or a hydride beside each metal atom, relaxed, undid that and relaxed again, and kept any form that was over 0.04 eV lower with no O–O or metal–metal bond. A wider search can still find lower ones. A sputtered or ALD film isn't made so, and its structure may differ.", "known_errors": "At 34 sites r²SCAN's search was repeated with twice the effort and another seed. Of their 50 lowest barriers, 37 stayed within 0.05 eV. The rest moved by a median of 24%, and three several-fold, mostly as the defect began in another form. At the full cutoff and with opposite finite differences, 12 hops' r²SCAN prefactors moved by 0.08 of a decade (root mean square; 20%), but the harmonic approximation itself wasn't tested. Converged again in cells eight times as large, in r²SCAN at the lower cutoff, 61 barriers moved by 0.10 eV (root mean square; 12% of their mean), and most where the defect rearranges the film widely. Nine more had saddles whose filled level lay over r²SCAN's conduction edge or within 0.3 eV of it, and at least four of those ionised. Even with their electrons kept at the defect, the nine fell by 25% on average (17% in HSE06 at those structures), and two by over 75%. At the same structures, 31 r²SCAN barriers differed in VASP by 0.05 eV (root mean square; 6%). Against the RPA at the same structures, 36 barriers of defects with H were on average 12% lower in r²SCAN, and 7 to 8% in HSE06 and DD-PBE0, while HISS's scattered by 12%. For 24 of bare vacancies, the root mean square difference was 5% in HSE06 and DD-PBE0, 10% in r²SCAN and 14% in HISS.", "lab_check": "We found no measured barrier or rate that is known to be this defect's, so these values are unchecked. Models of films' anneals and transistors' drift that were built on like calculations have missed their tests against measurements.", "cell": {"atoms": "In60 Ga6 Zn6 O105", "side_Å": 13.24, "film's_density_g/cm³": 6.57}, "site": "cell 3, site 85 (In4), an O that was chosen at random, apart from its cell's others", "charges": [{"charge": "+1", "start": {"vacant_O_site_in_the_perfect_film": {"its_metals_(and_how_many_O_each_has)": "In at 2.15 Å (6 O), In at 2.17 Å (5 O), In at 2.26 Å (6 O), In at 2.42 Å (6 O)", "Bader_charge_e": -1.32, "electron's_potential_energy_over_the_mean_at_O_eV": 0.31}, "hydrogen_is": "H on metal", "hydrogen": [{"nearest_O_Å": 2.364, "its_metals": "In at 1.84 Å (4 O), In at 2.05 Å (6 O)", "Bader_charge_e": -0.46}]}, "search": "66 relaxations at neighbouring places, 19 NEBs and 27 saddles", "ionising": "It can give electrons to the conduction band, as it becomes a hydroxyl. In r²SCAN the lowest such way found has its top 1.02 eV over the start. That is only an upper bound, and has no rate, since the band lies well over its true edge at this k-point. That way is lower than any hop that was found at this charge, so in r²SCAN it would probably ionise first.", "hops": [{"hop": "H moves among the metals", "saddles_on_the_way": 1, "H_moves_Å": [3.79], "film's_change": {"furthest_move": "O by 0.99 Å", "move_over_0.5_Å": "6 O and 3 In", "bonds_broken": "7 In–O and 1 Zn–O", "bonds_made": "6 In–O and 1 Zn–O"}, "saddle": {"its_unstable_mode_moves_most": "H", "hydrogen": [{"nearest_O_Å": 2.271, "its_metals": "In at 1.94 Å (4 O), In at 2.43 Å (6 O)", "Bader_charge_e": -0.41}], "atoms_within_3.5_Å_of_the_moving_H_xyz": "H 0.00 0.00 0.00; In 1.81 -0.68 0.05; O -0.79 1.33 -1.66; O 0.69 -1.82 -1.32; O 0.73 -1.42 1.83; In 0.16 2.42 -0.13; O 1.91 1.32 0.80; In -1.03 -2.15 0.74; In -0.21 -0.39 -2.63; O -0.66 2.04 1.79; O -2.32 -0.65 1.57; In 0.82 0.72 2.68", "imaginary_wavenumber_cm⁻¹": 94}, "end": {"hydrogen_is": "H on metal", "hydrogen": [{"nearest_O_Å": 2.428, "its_metals": "In at 1.87 Å (4 O), In at 2.09 Å (5 O)", "Bader_charge_e": -0.43}]}, "end_over_the_start_eV": {"r²SCAN": 0.32, "HSE06": 0.18, "DD-PBE0": 0.19, "HISS": 0.08, "HSE06, relaxed": 0.18}, "barrier_eV": {"r²SCAN": 1.31, "HSE06": 1.31, "DD-PBE0": 1.31, "HISS": 1.43, "HSE06, relaxed": 1.3}, "barrier's_range_across_methods": {"eV": 0.13, "percent_of_their_mean": 10}, "zero-point_change_eV": -0.03, "rates": {"100 °C": {"prefactor_THz": 24.0, "log10_of_the_rate_per_second": {"r²SCAN": -4.3, "HSE06": -4.3, "DD-PBE0": -4.3, "HISS": -6.0, "HSE06, relaxed": -4.2}, "range_in_decades": 1.8, "H's_rate_over_D's": 1.2}, "250 °C": {"prefactor_THz": 20.0, "log10_of_the_rate_per_second": {"r²SCAN": 0.7, "HSE06": 0.7, "DD-PBE0": 0.7, "HISS": -0.5, "HSE06, relaxed": 0.8}, "range_in_decades": 1.3, "H's_rate_over_D's": 1.1}, "400 °C": {"prefactor_THz": 19.0, "log10_of_the_rate_per_second": {"r²SCAN": 3.5, "HSE06": 3.5, "DD-PBE0": 3.5, "HISS": 2.5, "HSE06, relaxed": 3.5}, "range_in_decades": 1.0, "H's_rate_over_D's": 1.1}}}, {"hop": "H moves among the metals", "saddles_on_the_way": 1, "H_moves_Å": [4.04], "film's_change": {"furthest_move": "O by 0.66 Å", "move_over_0.5_Å": "1 O", "bonds_broken": "1 In–O"}, "saddle": {"its_unstable_mode_moves_most": "H", "hydrogen": [{"nearest_O_Å": 2.215, "its_metals": "In at 1.75 Å (4 O), In at 2.18 Å (6 O), In at 2.21 Å (6 O)", "Bader_charge_e": -0.37}], "atoms_within_3.5_Å_of_the_moving_H_xyz": "H 0.00 0.00 0.00; In -0.53 1.13 1.23; In 2.04 -0.67 -0.40; In -1.23 -1.16 -1.43; O 0.76 -0.28 -2.06; O 1.64 0.96 1.22; O 0.01 -2.28 -0.10; O -2.28 0.35 0.10; In -0.76 -2.50 1.76; Zn 2.18 -0.40 2.53; O 0.63 -1.55 2.96; O -1.81 0.32 -2.88; O -1.80 0.62 2.92", "imaginary_wavenumber_cm⁻¹": 358}, "end": {"hydrogen_is": "H on metal", "hydrogen": [{"nearest_O_Å": 2.126, "its_metals": "In at 1.80 Å (4 O), In at 2.17 Å (4 O), In at 2.19 Å (5 O)", "Bader_charge_e": -0.44}]}, "end_over_the_start_eV": {"r²SCAN": 0.69, "HSE06": 0.61, "DD-PBE0": 0.62, "HISS": 0.59, "HSE06, relaxed": 0.6}, "barrier_eV": {"r²SCAN": 1.45, "HSE06": 1.44, "DD-PBE0": 1.45, "HISS": 1.57, "HSE06, relaxed": 1.44}, "barrier's_range_across_methods": {"eV": 0.13, "percent_of_their_mean": 9}, "zero-point_change_eV": -0.01, "rates": {"100 °C": {"prefactor_THz": 17.0, "log10_of_the_rate_per_second": {"r²SCAN": -6.3, "HSE06": -6.2, "DD-PBE0": -6.3, "HISS": -8.0, "HSE06, relaxed": -6.2}, "range_in_decades": 1.8, "H's_rate_over_D's": 1.2}, "250 °C": {"prefactor_THz": 19.0, "log10_of_the_rate_per_second": {"r²SCAN": -0.7, "HSE06": -0.6, "DD-PBE0": -0.7, "HISS": -1.9, "HSE06, relaxed": -0.6}, "range_in_decades": 1.3, "H's_rate_over_D's": 1.2}, "400 °C": {"prefactor_THz": 20.0, "log10_of_the_rate_per_second": {"r²SCAN": 2.4, "HSE06": 2.5, "DD-PBE0": 2.5, "HISS": 1.5, "HSE06, relaxed": 2.5}, "range_in_decades": 1.0, "H's_rate_over_D's": 1.3}}}, {"hop": "H moves among the metals", "saddles_on_the_way": 2, "H_moves_Å": [3.54], "film's_change": {"furthest_move": "O by 0.97 Å", "move_over_0.5_Å": "2 O and 1 In", "bonds_broken": "2 In–O and 1 Zn–O", "bonds_made": "1 In–O and 1 Zn–O"}, "saddle": {"its_unstable_mode_moves_most": "H", "hydrogen": [{"nearest_O_Å": 2.056, "its_metals": "In at 1.86 Å (4 O), In at 1.90 Å (5 O), In at 2.41 Å (6 O)", "Bader_charge_e": -0.37}], "atoms_within_3.5_Å_of_the_moving_H_xyz": "H 0.00 0.00 0.00; In -1.49 -1.06 -0.31; In 0.01 1.87 0.34; O 0.39 -1.89 -0.72; O -1.97 0.91 0.41; O 1.77 0.84 1.08; In 2.27 -0.16 -0.79; O 1.08 1.55 -1.58; Zn 1.22 -0.13 2.82; Zn 1.17 -2.83 0.81; O -0.91 -0.56 3.07", "imaginary_wavenumber_cm⁻¹": 363}, "end": {"hydrogen_is": "H on metal", "hydrogen": [{"nearest_O_Å": 2.274, "its_metals": "Zn at 1.91 Å (4 O), In at 1.95 Å (5 O), In at 2.33 Å (4 O)", "Bader_charge_e": -0.42}]}, "end_over_the_start_eV": {"r²SCAN": 0.95, "HSE06": 0.91, "DD-PBE0": 0.92, "HISS": 1.0, "HSE06, relaxed": 0.9}, "barrier_eV": {"r²SCAN": 2.56, "HSE06": 2.42, "DD-PBE0": 2.43, "HISS": 2.43, "HSE06, relaxed": 2.42}, "barrier's_range_across_methods": {"eV": 0.14, "percent_of_their_mean": 6}, "zero-point_change_eV": 0.04, "rates": {"100 °C": {"prefactor_THz": 3.2, "log10_of_the_rate_per_second": {"r²SCAN": -22.0, "HSE06": -20.1, "DD-PBE0": -20.3, "HISS": -20.4, "HSE06, relaxed": -20.1}, "range_in_decades": 1.9, "H's_rate_over_D's": 1.2}, "250 °C": {"prefactor_THz": 4.4, "log10_of_the_rate_per_second": {"r²SCAN": -12.0, "HSE06": -10.6, "DD-PBE0": -10.8, "HISS": -10.8, "HSE06, relaxed": -10.6}, "range_in_decades": 1.3, "H's_rate_over_D's": 1.3}, "400 °C": {"prefactor_THz": 5.0, "log10_of_the_rate_per_second": {"r²SCAN": -6.4, "HSE06": -5.4, "DD-PBE0": -5.5, "HISS": -5.5, "HSE06, relaxed": -5.4}, "range_in_decades": 1.0, "H's_rate_over_D's": 1.3}}}]}], "note_on_the_runs": "A run of rough relaxations has up to four, with the time of all and the steps of the longest.", "run_times": ["rough r²SCAN relaxations of a search, in our DFT code, 27 runs (177 atoms): 442 to 761 s each on 8 vCPUs (AMD EPYC, Intel Xeon).", "rough r²SCAN bands, with their saddles and descents, in our DFT code, 19 runs (177 atoms): 148 to 3,344 s each on 8 vCPUs (AMD EPYC).", "r²SCAN saddle search and single point, in our DFT code, 4 runs (177 atoms): 250 to 556 s each on 8 vCPUs (AMD EPYC, Intel Xeon).", "single points in HSE06, DD-PBE0, HISS, with the search for lower states, in our DFT code, 6 runs (177 atoms): 39 to 102 s each on one H200.", "HSE06 saddle search and single point, in our DFT code, 3 runs (177 atoms): 28 to 34 s each on one H200.", "r²SCAN relaxation and single point, in our DFT code, 3 runs (177 atoms): 174 to 459 s each on 8 vCPUs (AMD EPYC).", "HSE06 relaxation and single point, in our DFT code, 3 runs (177 atoms): 21 to 27 s each on one H200.", "the whole cell's rough r²SCAN force constants, by finite differences, in our DFT code, 4 runs (177 atoms): 210 to 259 s each on one H200."]}